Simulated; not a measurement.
{"formula": "V14MoIr", "space_group": "P4/mmm", "property": "magnetic ground state among collinear orders", "method": {"name": "r²SCAN", "program": "dft", "known_error": "On metals of V to Ni other than oxides and halides in our tests, it told rightly whether a magnet has a net moment or is an antiferromagnet in 82 of 96, made strong magnets' net moments 14% too large on average, and gave moments to 13 of 22 that have no magnetic order. Its competing phases and elements may have used any of our builds. Put on one zero, their energies agreed within 0.13 meV per atom in nine of ten, but about one magnetic run in fifty ended in another state."}, "notes": ["The moments are spins alone, and a site's is that within a sphere whose radius is about 0.4 of its atom's shortest bond.", "A label such as V1 counts that element's sites, in the structure's order.", "The values with spin–orbit coupling rest on a further run, with no atom moved and the spins started along c. All the others leave it out.", "Moments that are too large can reverse the polarisation's sign, as they do in iron.", "In our tests r²SCAN made most magnetic metals' net moments too large, a few by over half. A weak moment can be several times too large, and even a large one may not be real."], "caution": "Some of these results are doubtful; see the notes after them.", "values": {"magnetic_order": "ferromagnetic", "kind_of_order_is_decided_in_this_method": true, "net_moment_μB_per_formula_unit": 1.73, "magnetisation_T": 0.094, "site_moments_μB": {"V1": 0.03, "V2": 0.26, "V3": 0.53, "V4": -0.08}, "spin_polarisation_at_fermi_level_percent": -17, "with_spin_orbit": {"sizes_of_spin_moments_μB": {"V": {"from": 0.03, "to": 0.62}}, "net_spin_moment_μB_per_formula_unit": 2.84}, "without_it_on_the_same_k_points": {"sizes_of_spin_moments_μB": {"V": {"from": 0.03, "to": 0.64}}, "net_spin_moment_μB_per_formula_unit": 2.9}, "list_of_orders": [{"order": "parallel spins", "energy_meV_per_magnetic_atom": 0}, {"order": "spins opposed in half of the V3–V3 pairs at 4.22 Å (0.4 μB on only 2/11 of the V)", "energy_meV_per_magnetic_atom": 6.6}, {"order": "no moments", "energy_meV_per_magnetic_atom": 15.2}]}, "structure": {"cell": {"a": 5.98, "c": 5.988}, "sites": [["V", "1a", 0, 0, 0], ["V", "1c", 0.5, 0.5, 0], ["V", "2e", 0, 0.5, 0.5], ["V", "2f", 0, 0.5, 0], ["V", "8r", 0.2499, 0.2499, 0.2477], ["Mo", "1b", 0, 0, 0.5], ["Ir", "1d", 0.5, 0.5, 0.5]], "relaxed_in": "r²SCAN", "starting_structure": "a guess, made by putting other elements into another crystal's structure, and relaxing or resizing it with learned potentials"}, "ground_state": {"method": "r²SCAN", "program": "dft", "energy_above_hull_meV_per_atom": 11}, "notes_on_the_results": {"notes": ["By their coarse meshes of k-points, the list's energies can be several meV off.", "The polarisation is averaged over about 0.1 eV, and is negative since it favours the minority spin.", "This is the lowest state found from 16 collinear starts. The list's distances and energies, per magnetic atom, are from rougher runs with fewer k-points, on the structure relaxed from parallel spins. The list leaves out further states, from +15.5 up. The atoms that count as magnetic here are 1/7 of the V.", "Its states at the Fermi level have no value with spin–orbit coupling, since the ground state and the further runs with it and without it don't all have the same net moment, which may or may not be the coupling's doing."]}}